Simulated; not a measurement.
{"material": "amorphous Ge₂₃S₆₇.₈Te₉.₂", "family": "chalcogenide glasses", "design": {"Ge": 23, "As": 0, "Sb": 0, "Si": 0, "Ga": 0, "chalcogens": {"S": 88, "Te": 12}}, "nominal_atomic_percent": {"Ge": 23, "S": 67.76, "Te": 9.24}, "method": "One small cell of this glass, which a learned potential quenched from the melt. r²SCAN-D3 in the DFT code relaxed the atoms without spin, in a cell whose volume the potential had set, and HSE06 was run on the result. A gap lies between a cell's highest filled and lowest empty levels at Γ. The gap without tail states leaves about four orbitals per hundred atoms out of each band. The formation energy is from the elements' crystals, with no correction. The quench is many orders of magnitude faster than any real melt's, and the glass has no hydrogen or pores, so a deposited film may be denser or lighter. This composition may crystallise or unmix when it is really melted. In tests r²SCAN-D3 lowered the potential's resting cells by 20 to 75 meV/atom, so the potential's structures are approximate.", "check_against_measurements": "None of these values has been checked against measurements.", "atoms_in_the_cell": {"Ge": 18, "S": 53, "Te": 7}, "shows_crystalline_order": false, "formation_energy_ev_per_atom": -0.164, "r2scan_gap_ev": 1.213, "r2scan_gap_without_tail_states_ev": 2.088, "hse06_gap_ev": 1.718, "hse06_gap_without_tail_states_ev": 2.682, "relaxation": {"converged": true, "steps": 19, "energy_change_ev": -1.417, "largest_force_left_ev_per_angstrom": 0.06}, "structure_from_the_learned_potential": {"cubic_cell_side_angstrom": 13.367, "positions_angstrom": {"Ge": [[6.705, 12.784, 0.105], [13.064, 12.817, 11.398], [10.999, 6.806, 2.824], [11.677, 7.146, 11.334], [3.339, 7.488, 3.917], [8.227, 1.671, 5.237], [4.702, 2.293, 13.162], [1.987, 0.788, 5.331], [0.213, 8.255, 2.635], [5.249, 8.311, 11.109], [7.125, 9.277, 8.23], [3.362, 7.106, 0.296], [8.191, 12.737, 7.817], [1.701, 0.537, 0.644], [1.792, 6.796, 10.576], [8.893, 2.717, 8.519], [7.464, 1.516, 1.853], [11.933, 4.143, 9.976]], "S": [[6.869, 5.374, 4.131], [6.541, 4.391, 5.914], [10.069, 5.728, 4.559], [9.654, 6.636, 1.057], [10.65, 2.319, 9.863], [2.524, 2.581, 0.289], [12.33, 1.443, 12.19], [0.03, 13.099, 9.151], [2.139, 12.126, 6.27], [3.099, 12.563, 8.042], [5.894, 3.085, 1.541], [6.642, 11.394, 8.725], [8.09, 12.825, 5.573], [3.458, 8.069, 9.806], [11.934, 5.05, 12.027], [6.118, 2.432, 5.406], [2.037, 5.739, 12.5], [5.232, 8.702, 3.732], [1.531, 5.288, 8.895], [10.276, 6.971, 9.565], [0.65, 9.07, 0.583], [4.868, 0.166, 12.483], [7.05, 10.744, 12.628], [2.706, 9.246, 0.532], [3.295, 6.003, 2.239], [13.098, 6.061, 2.498], [5.073, 3.544, 11.328], [8.335, 0.915, 13.234], [1.939, 0.498, 9.083], [2.652, 12.771, 2.357], [10.34, 12.586, 8.422], [8.279, 6.76, 4.64], [7.707, 4.533, 9.082], [7.206, 7.983, 10.068], [13.24, 0.868, 4.656], [0.741, 3.567, 9.701], [9.068, 2.18, 3.225], [1.693, 8.999, 4.113], [11.306, 5.61, 8.387], [5.449, 7.014, 12.907], [7.333, 1.158, 8.802], [1.73, 12.456, 12.32], [11.632, 11.226, 11.705], [6.531, 12.9, 2.329], [5.172, 9.73, 5.5], [0.085, 8.247, 10.533], [5.51, 8.322, 6.962], [11.555, 8.924, 3.321], [9.745, 2.745, 6.465], [5.148, 10.44, 11.848], [2.512, 2.597, 6.541], [3.389, 0.908, 3.559], [3.215, 6.179, 5.746]], "Te": [[9.321, 9.111, 6.894], [10.537, 10.307, 9.209], [12.521, 1.003, 1.198], [2.78, 4.079, 4.64], [10.444, 8.553, 13.139], [7.399, 4.121, 11.416], [13.24, 2.967, 3.439]]}}, "structure_relaxed_by_dft": {"cubic_cell_side_angstrom": 13.367, "positions_angstrom": {"Ge": [[6.873, 12.596, 13.236], [13.074, 12.638, 11.49], [10.917, 7.025, 2.9], [11.555, 7.337, 11.491], [3.319, 7.434, 3.949], [8.349, 1.543, 5.204], [4.944, 2.162, 12.981], [2.277, 0.685, 5.246], [0.157, 8.415, 2.771], [5.098, 8.331, 11.101], [6.882, 9.376, 8.123], [3.247, 7.177, 0.337], [8.191, 12.745, 7.839], [1.899, 0.327, 0.668], [1.649, 6.798, 10.711], [8.849, 2.78, 8.5], [7.718, 1.199, 1.712], [11.74, 4.28, 10.088]], "S": [[6.866, 5.245, 3.866], [6.246, 4.212, 5.59], [10.123, 5.763, 4.563], [9.482, 7.086, 1.227], [10.478, 2.435, 10.008], [2.791, 2.35, 0.265], [12.379, 1.259, 12.359], [0.03, 13.234, 9.32], [2.139, 12.196, 6.495], [3.096, 12.633, 8.26], [6.311, 2.901, 1.25], [6.649, 11.491, 8.812], [8.125, 12.743, 5.572], [3.213, 8.195, 9.921], [11.653, 5.202, 12.139], [6.219, 2.229, 5.179], [1.829, 5.822, 12.692], [5.298, 8.494, 3.936], [1.488, 5.232, 9.092], [10.141, 7.117, 9.735], [0.635, 9.3, 0.755], [5.199, 0.155, 12.095], [7.063, 10.597, 12.305], [2.686, 9.3, 0.714], [3.307, 5.991, 2.258], [12.989, 6.263, 2.462], [4.979, 3.732, 11.39], [8.704, 0.499, 13.187], [1.895, 0.677, 9.175], [2.911, 12.523, 2.318], [10.331, 12.509, 8.311], [8.202, 6.53, 4.693], [7.691, 4.633, 8.971], [6.893, 7.919, 9.884], [0.163, 1.098, 4.637], [0.534, 3.618, 9.904], [9.261, 1.865, 3.162], [1.741, 8.981, 4.221], [11.318, 5.885, 8.573], [5.336, 7.112, 12.956], [7.304, 1.231, 8.719], [1.767, 12.245, 12.355], [11.469, 11.197, 11.599], [6.561, 12.698, 2.099], [4.915, 9.915, 5.37], [0.028, 8.313, 10.687], [4.899, 8.873, 7.143], [11.556, 9.093, 3.553], [9.738, 2.781, 6.433], [5.065, 10.486, 11.647], [2.888, 2.486, 6.469], [3.741, 0.594, 3.528], [2.986, 6.062, 5.726]], "Te": [[9.029, 9.131, 6.768], [10.422, 10.171, 8.987], [12.73, 0.71, 1.285], [2.94, 3.936, 4.528], [10.542, 8.903, 13.288], [7.323, 4.397, 11.315], [0.46, 3.0, 3.199]]}}, "run_times": ["a learned potential's quench at 0.5 K/ps in LAMMPS, 4 melts to a run, 4 runs (400 atoms): 7,687 to 7,857 s each on 4 vCPUs (AMD EPYC).", "a learned potential's quench of 6 small cells in LAMMPS (78 atoms): 297 s on 4 vCPUs (AMD EPYC).", "r²SCAN-D3 relaxation, 6 runs (78 to 80 atoms): 158 to 289 s each on 16 vCPUs (AMD EPYC, Intel Xeon).", "r²SCAN-D3 single point, 6 runs (78 to 80 atoms): 12 to 16 s each on 16 vCPUs (AMD EPYC).", "HSE06 single point, 6 runs (78 to 80 atoms): 19 to 30 s each on 16 vCPUs (AMD EPYC, Intel Xeon)."]}